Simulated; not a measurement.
{"series": "Adsorption of the hydrides of group 15 on Si(100)-(2×1), with one Cl on each dimer atom, beyond DFT", "what_changes": "the element", "about": "These values are gathered from the members' own records, and the series may have further members that aren't given here. A pair of members is compared in the methods that have both. The methods disagree on it if two put it in opposite orders, each by more than any stated margin, and it's otherwise too close to tell if one is within that margin. Signs are counted likewise. A percentage is null where the mean size is within the margin. Agreement between methods doesn't show that they're right.", "quantities": [{"quantity": "adsorption energy, in eV", "methods_and_checks": ["Plane-wave PAW DFT, with one adsorbate in a periodic slab's cell. A learned potential proposed the poses, r²SCAN+rVV10 relaxed the best, and the other functionals took its lowest structure, which they relaxed again on metals and left as it was elsewhere, so another form may be lower in them. Each value is for the lowest structure found in which the adsorbate stays whole, counted from the clean slab and the free adsorbate, and is negative for binding. A member that reacted in every start, or in effect in its lowest structure, is missing. Reactions weren't searched for and no barrier was calculated, so a member with no remark on a lower product may be only metastable too. Members can also differ in their cell, as each one's coverage shows, and unlike surfaces in their slab's thickness and in how fully they're ended. The methods beyond DFT are single points on r²SCAN+rVV10's structures. The RPA takes the whole slab and PBEsol's orbitals, and rSE adds renormalised single excitations. A CCSD(T)-corrected value is RPA+rSE's on the slab, or failing that r²SCAN+rVV10's, plus CCSD(T)'s difference from it on a capped cluster."], "members": [{"member": "NH3", "note": "0.8 per nm²; N bonded to the surface's Si at 2.18 Å, hydrogen-bonded, reaching below the outermost atoms; in r²SCAN+rVV10 its class is unchecked against measurements; in CCSD(T) its class is unchecked against measurements", "CCSD(T)-corrected": -0.17, "RPA+rSE": -0.27, "RPA": -0.09, "r²SCAN+rVV10": -0.25, "rev-vdW-DF2": -0.21, "RPBE-D3": -0.12, "HSE06-D3": -0.26, "ωB97M-V": -0.26}, {"member": "PH3", "note": "0.8 per nm²; no bond to the surface; in r²SCAN+rVV10 its class is unchecked against measurements; in CCSD(T) its class is unchecked against measurements", "CCSD(T)-corrected": -0.16, "RPA+rSE": -0.15, "RPA": -0.12, "r²SCAN+rVV10": -0.15, "rev-vdW-DF2": -0.14, "RPBE-D3": -0.14, "HSE06-D3": -0.18, "ωB97M-V": -0.16}], "agreement": {"margin": 0.05, "all methods": {"on_each_member's_sign": {"agree": 2, "disagree": 0}, "on_each_pair's_order": {"agree": 0, "disagree": 0, "too_close_to_tell": 1}}, "RPA+rSE against CCSD(T)-corrected": {"on_each_member's_sign": {"agree": 2, "disagree": 0}, "on_each_pair's_order": {"agree": 0, "disagree": 0, "too_close_to_tell": 1}, "mean_difference": -0.045, "mean_absolute_difference_as_percent_of_the_mean_size": 33.3, "mean_absolute_difference_in_changes_between_members_as_percent_of_their_mean_size": null}, "RPA against CCSD(T)-corrected": {"on_each_member's_sign": {"agree": 2, "disagree": 0}, "on_each_pair's_order": {"agree": 0, "disagree": 0, "too_close_to_tell": 1}, "mean_difference": 0.06, "mean_absolute_difference_as_percent_of_the_mean_size": 36.4, "mean_absolute_difference_in_changes_between_members_as_percent_of_their_mean_size": null}, "r²SCAN+rVV10 against CCSD(T)-corrected": {"on_each_member's_sign": {"agree": 2, "disagree": 0}, "on_each_pair's_order": {"agree": 0, "disagree": 0, "too_close_to_tell": 1}, "mean_difference": -0.035, "mean_absolute_difference_as_percent_of_the_mean_size": 27.3, "mean_absolute_difference_in_changes_between_members_as_percent_of_their_mean_size": null}, "rev-vdW-DF2 against CCSD(T)-corrected": {"on_each_member's_sign": {"agree": 2, "disagree": 0}, "on_each_pair's_order": {"agree": 0, "disagree": 0, "too_close_to_tell": 1}, "mean_difference": -0.01, "mean_absolute_difference_as_percent_of_the_mean_size": 18.2, "mean_absolute_difference_in_changes_between_members_as_percent_of_their_mean_size": null}, "RPBE-D3 against CCSD(T)-corrected": {"on_each_member's_sign": {"agree": 2, "disagree": 0}, "on_each_pair's_order": {"agree": 0, "disagree": 0, "too_close_to_tell": 1}, "mean_difference": 0.035, "mean_absolute_difference_as_percent_of_the_mean_size": 21.2, "mean_absolute_difference_in_changes_between_members_as_percent_of_their_mean_size": null}, "HSE06-D3 against CCSD(T)-corrected": {"on_each_member's_sign": {"agree": 2, "disagree": 0}, "on_each_pair's_order": {"agree": 0, "disagree": 0, "too_close_to_tell": 1}, "mean_difference": -0.055, "mean_absolute_difference_as_percent_of_the_mean_size": 33.3, "mean_absolute_difference_in_changes_between_members_as_percent_of_their_mean_size": null}, "ωB97M-V against CCSD(T)-corrected": {"on_each_member's_sign": {"agree": 2, "disagree": 0}, "on_each_pair's_order": {"agree": 0, "disagree": 0, "too_close_to_tell": 1}, "mean_difference": -0.045, "mean_absolute_difference_as_percent_of_the_mean_size": 27.3, "mean_absolute_difference_in_changes_between_members_as_percent_of_their_mean_size": null}}}]}